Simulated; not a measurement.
{"material": "P6₃/mmc InSe(0001) on P-1 In₄Sn₃O₁₂(001)", "family": "junctions of semiconductors and insulators", "design": {"substrate": "In4Sn3O12", "film": "InSe", "fit": 1}, "method": "One abrupt interface between two stoichiometric slabs in vacuum, at 0 K, with the film strained to the substrate. Indices are on the axes of each space group's standard setting. Each crystal was relaxed beforehand in r²SCAN+rVV10 in VASP. The learned potential PET-MAD ranked its faces and endings, and with D3 chose the arrangement, and but for magnetic metals and some other magnets set the film's thinning and inner displacements and each slab's far face, which DFT holds as they are. r²SCAN+rVV10 in our DFT code (PAW, 480 eV, dipole correction) relaxed up to 6 Å on each side of the interface, and the same atoms of each slab alone, for up to three pairs of endings. The values are those of the pair with the highest work of separation less the cost of its two cuts, which is the potential's less what the bare slabs gain in DFT. Band edges are those of the unstrained bulk crystals in HSE06, plus any spin–orbit shift from r²SCAN in VASP, lined up by the atoms' potentials in each slab's middle, and followed to the interface along any field there.", "check_against_measurements": {"summary": "The valence offsets were compared with published measurements on 103 pairs, whatever face was measured, and the conduction offsets on 40, many of them derived from measured gaps. They were 0.91 and 0.93 eV off (root mean square). Half of the valence offsets were within 0.38 eV, but 19 missed by over 1 eV, and the worst by 3.9 eV. Sorted afterwards, those with a face that is said to be made neutral by a partly filled plane, or with a warning of a field, did no better than predicting no change, and those with a gap of over 6 eV were about 1.2 eV off. The work and the dipole are unchecked. About a fifth of the library was added after this comparison: most of its magnets, ordered alloys and semimetals, every crystal of over 24 atoms, and those with Pr, Nd or a noble gas.", "properties": {"valence offset": {"bar": "missed, with a mean error in a change of 0.92 eV, against a bar of 0.35 and 1.76 for predicting no change", "least_change_taken_as_resolved": "0.95 eV"}, "conduction offset": {"bar": "missed, with a mean error in a change of 0.70 eV, against a bar of 0.35 and 1.42 for predicting no change", "least_change_taken_as_resolved": "0.95 eV"}}}, "warnings": ["Only those faces of In₄Sn₃O₁₂ that have small cells were tried, so it may have one of lower energy.", "In₄Sn₃O₁₂ is an ordered cell, which stands for a crystal whose mixed atoms are usually disordered.", "Nothing tests how far the two crystals would react in time, or whether this interface could be grown. Other faces, endings or oxygen contents can give very different values."], "substrate": {"formula": "In4Sn3O12", "space_group": "P-1", "lattice_lengths_A": [6.178, 6.266, 12.492], "face": "(001)", "cells_in_the_ending": 1, "outer_planes_before_relaxing": "SnO₂, InO at 0.6 Å, O at 1.4 Å, InO at 1.9 Å", "on_the_relaxed_bare_face": "each element's outermost atom lies at a depth of 0.0 Å for O, 0.5 Å for Sn and 1.0 Å for In", "hse06_gap_eV": 2.78, "r2scan_rvv10_gap_without_spin_orbit_coupling_eV": 1.78, "spin_orbit_coupling_included": true, "bare_ionisation_energy_eV": 8.17, "bare_electron_affinity_eV": 5.39}, "film": {"formula": "InSe", "space_group": "P6_3/mmc", "lattice_lengths_A": [4.026, 4.026, 16.911], "face": "(0001)", "cells_in_the_ending": 1, "outer_planes_before_relaxing": "Se, In at 1.3 Å", "on_the_relaxed_bare_face": "each element's outermost atom lies at a depth of 0.0 Å for Se and 1.2 Å for In", "note": "The lattice lengths are the unstrained crystal's, and the bare levels the strained film's.", "hse06_gap_eV": 1.12, "r2scan_rvv10_gap_without_spin_orbit_coupling_eV": 0.81, "spin_orbit_coupling_included": true, "bare_ionisation_energy_eV": 5.7, "bare_electron_affinity_eV": 4.58}, "fit": "8 cells of InSe(0001) on 3 of In₄Sn₃O₁₂(001), with [11-20] along [110], in 114.6 Å² and 324 atoms; the film is strained by +2.2% and −0.2% in the plane and −0.6% along its normal", "values": {"valence_offset_eV": 2.08, "conduction_offset_eV": 0.42, "work_of_separation_J_per_m2": 0.32, "shortest_distance_across_A": 2.84, "interface_dipole_eV": -0.39, "alignment": "staggered (type II), with the lower conduction edge in In₄Sn₃O₁₂ and the higher valence edge in InSe"}, "standard_errors": {}, "definitions": {"valence_offset_eV": "The film's valence edge less the substrate's.", "conduction_offset_eV": "The film's conduction edge less the substrate's.", "work_of_separation_J_per_m2": "The energy to part the interface into two relaxed slabs, with the film still strained.", "shortest_distance_across_A": "The shortest distance between an atom of the substrate and one of the film.", "interface_dipole_eV": "How far joining raises the film's levels against the substrate's, from where a common vacuum level puts them."}, "search": ["the learned potential PET-MAD, with D3's dispersion, relaxed 48 placings of 3 pairs of endings, and has a work of separation of 0.31 J/m² for this one", "In₄Sn₃O₁₂ ends, before relaxing and in one cell of its face, in SnO₂, InO at 0.6 Å, O at 1.4 Å, InO at 1.9 Å", "InSe ends, before relaxing and in one cell of its face, in Se, In at 1.3 Å"], "other_endings": ["in the same DFT with In₄Sn₃O₁₂ ending in InO, O at 0.5 Å, SnO at 1.3 Å, InO₂ at 1.9 Å (the cut goes through a plane of InO₂, and leaves it partly filled, with InO), which ranks 0.10 J/m² behind: valence offset +2.11 eV, conduction offset +0.45 eV, dipole −0.70 eV and work of separation 0.35 J/m², with a bare ionisation energy of 8.51 eV for In₄Sn₃O₁₂ and Se–O nearest across (its joined cell's furthest atom, of O, moved 0.66 Å)", "in the same DFT with In₄Sn₃O₁₂ ending in InO₂, SnO at 0.7 Å, O at 1.5 Å, InO at 1.9 Å, which ranks 0.10 J/m² behind: valence offset +2.26 eV, conduction offset +0.60 eV, dipole −0.31 eV and work of separation 0.35 J/m², with a bare ionisation energy of 8.27 eV for In₄Sn₃O₁₂ and Se–O nearest across (its joined cell's furthest atom, of Sn, moved 0.59 Å)"], "bonding": "shortest distance across 2.84 Å (Se–O, the film's atom first); contacts within 1.17 times their covalent radii and 0.7 Å of both atoms' shortest: none", "structure": {"cell_A": [[5.167, 6.184, 0.0], [-13.366, 6.184, 0.0], [0.0, 0.0, 61.44]], "symbols": "O O Sn O In O In O O Sn O O In O O Sn In O O O O In Sn O O In O O Sn O O In O In O Sn O O O O Sn O In O In O O Sn O O In O O Sn In O O O O In Sn O O In O O Sn O O In O In O Sn O O O O Sn O In O In O O Sn O O In O O Sn In O O O O In Sn O O In O O Sn O O In O In O Sn O O O O Sn O In O In O O Sn O O In O O Sn In O O O O In Sn O O In O O Sn O O In O In O Sn O O O O Sn O In O In O O Sn O O In O O Sn In O O O O In Sn O O In O O Sn O O In O In O Sn O O O O Sn O In O In O O Sn O O In O O Sn In O O O O In Sn O O In O O Sn O O In O In O Sn O O Se In In Se Se In In Se Se In In Se Se In In Se Se In In Se Se In In Se Se In In Se Se In In Se Se In In Se Se In In Se Se In In Se Se In In Se Se In In Se Se In In Se Se In In Se Se In In Se Se In In Se Se In In Se Se In In Se Se In In Se Se In In Se Se In In Se Se In In Se Se In In Se", "substrate_atoms": 228, "positions_from_the_learned_potential_A": [[-4.3, 7.82, 6.86], [-6.97, 6.44, 6.73], [-2.45, 7.24, 7.27], [-2.19, 9.36, 7.46], [-4.25, 9.74, 7.77], [-9.76, 5.56, 8.07], [-5.6, 6.72, 8.31], [-5.78, 8.86, 8.86], [-1.89, 7.4, 9.23], [-7.64, 9.4, 9.4], [-7.39, 11.39, 9.63], [-3.47, 9.8, 9.95], [-8.94, 5.78, 10.21], [-4.55, 7.0, 10.4], [-6.86, 9.2, 11.29], [-4.8, 8.83, 11.27], [-11.96, 5.58, 11.71], [-10.05, 4.69, 11.93], [-1.66, 6.21, 11.93], [-5.54, 7.51, 12.82], [-3.33, 9.03, 12.83], [-1.44, 8.13, 13.01], [-8.59, 4.86, 13.49], [-7.51, 10.79, 13.54], [-2.72, 6.71, 14.29], [-4.57, 7.95, 14.61], [-4.76, 10.16, 14.8], [-6.92, 8.52, 15.05], [-6.7, 10.53, 15.43], [-5.32, 6.32, 15.87], [-7.59, 4.83, 15.94], [-1.69, 6.97, 16.2], [-3.55, 8.16, 16.51], [-3.77, 10.1, 17.28], [-5.95, 10.27, 17.35], [-4.7, 6.85, 17.79], [-6.71, 7.51, 17.89], [-9.05, 6.0, 17.94], [-7.41, 3.95, 18.89], [-4.58, 8.62, 18.94], [-6.59, 9.29, 19.04], [-11.52, 5.86, 19.49], [-7.52, 6.03, 19.55], [-1.57, 7.97, 20.32], [-3.43, 9.17, 20.63], [-8.87, 5.13, 20.9], [-5.98, 9.81, 20.97], [-10.77, 5.61, 21.41], [-4.37, 7.62, 21.78], [-12.71, 5.98, 22.03], [-6.73, 8.18, 22.22], [-2.39, 9.42, 22.54], [-9.96, 5.34, 23.29], [-7.87, 5.09, 23.35], [-3.68, 8.0, 23.83], [-1.79, 7.1, 24.0], [-5.76, 8.62, 24.01], [-3.46, 9.94, 24.89], [-7.43, 11.43, 24.92], [-5.51, 10.56, 25.1], [-6.5, 7.3, 25.55], [-4.43, 6.93, 25.54], [-6.74, 9.13, 26.44], [-7.52, 4.17, 26.6], [-1.63, 6.32, 26.88], [-10.06, 4.75, 27.19], [-3.63, 6.71, 27.41], [-3.25, 8.72, 27.58], [-5.49, 7.23, 27.95], [-5.66, 9.39, 28.45], [-7.72, 10.59, 28.74], [-7.04, 6.39, 29.04], [-2.91, 6.76, 29.34], [-2.65, 8.86, 29.53], [-4.32, 9.62, 30.08], [-6.96, 8.35, 29.88], [-10.48, 7.82, 6.86], [-13.15, 6.44, 6.73], [-8.62, 7.24, 7.27], [-8.36, 9.36, 7.46], [2.94, 3.55, 7.77], [2.59, 5.56, 8.07], [-11.78, 6.72, 8.31], [1.41, 2.68, 8.86], [-8.06, 7.4, 9.23], [-0.46, 3.22, 9.4], [-0.2, 5.2, 9.63], [-9.65, 9.8, 9.95], [3.41, 5.78, 10.21], [-10.73, 7.0, 10.4], [0.32, 3.02, 11.29], [-10.97, 8.83, 11.27], [0.4, 5.58, 11.71], [2.31, 4.69, 11.93], [-7.84, 6.21, 11.93], [-11.72, 7.51, 12.82], [-9.51, 9.03, 12.83], [-7.62, 8.13, 13.01], [3.76, 4.86, 13.49], [-0.33, 4.61, 13.54], [-8.9, 6.71, 14.29], [-10.74, 7.95, 14.61], [2.43, 3.97, 14.8], [0.27, 2.34, 15.05], [0.49, 4.35, 15.43], [-11.49, 6.32, 15.87], [-8.61, 11.01, 15.94], [-7.87, 6.97, 16.2], [-9.73, 8.16, 16.51], [-9.95, 10.1, 17.28], [1.24, 4.09, 17.35], [-10.88, 6.85, 17.79], [0.48, 1.33, 17.89], [3.3, 6.0, 17.94], [-8.42, 10.14, 18.89], [-10.76, 8.62, 18.94], [0.6, 3.1, 19.04], [0.83, 5.86, 19.49], [4.83, 6.03, 19.55], [-7.74, 7.97, 20.32], [-9.6, 9.17, 20.63], [3.49, 5.13, 20.9], [1.21, 3.63, 20.97], [1.58, 5.61, 21.41], [-10.55, 7.62, 21.78], [-0.35, 5.98, 22.03], [0.46, 2.0, 22.22], [-8.57, 9.42, 22.54], [2.4, 5.34, 23.29], [-8.88, 11.27, 23.35], [-9.85, 8.0, 23.83], [-7.96, 7.1, 24.0], [1.43, 2.44, 24.01], [-9.64, 9.94, 24.89], [-0.23, 5.24, 24.91], [1.68, 4.37, 25.11], [0.68, 1.12, 25.54], [-10.62, 6.94, 25.57], [0.46, 2.94, 26.45], [-8.53, 10.37, 26.61], [-7.83, 6.33, 26.89], [2.29, 4.75, 27.21], [-9.83, 6.73, 27.45], [-9.41, 8.73, 27.59], [-11.66, 7.27, 28.06], [1.5, 3.23, 28.52], [-0.52, 4.37, 28.77], [0.13, 0.22, 29.11], [-9.09, 6.8, 29.4], [-8.82, 8.93, 29.53], [2.89, 3.56, 30.1], [0.19, 2.15, 30.0], [-3.29, 1.64, 6.86], [-0.79, 6.44, 6.73], [-1.44, 1.06, 7.27], [-1.18, 3.17, 7.46], [-3.24, 3.55, 7.77], [-3.58, 5.56, 8.07], [0.57, 6.72, 8.31], [-4.77, 2.68, 8.86], [-0.88, 1.22, 9.23], [-6.63, 3.22, 9.4], [-6.38, 5.2, 9.63], [-2.46, 3.62, 9.95], [-2.76, 5.78, 10.21], [1.63, 7.0, 10.4], [-5.85, 3.02, 11.29], [-3.78, 2.65, 11.27], [-5.78, 5.58, 11.71], [-3.87, 4.69, 11.93], [4.52, 6.21, 11.93], [0.64, 7.51, 12.82], [-2.32, 2.85, 12.83], [-0.43, 1.95, 13.01], [-2.41, 4.86, 13.49], [-6.5, 4.61, 13.54], [3.46, 6.71, 14.29], [-3.55, 1.77, 14.61], [-3.75, 3.97, 14.8], [-0.74, 8.52, 15.05], [-5.68, 4.35, 15.43], [0.86, 6.32, 15.87], [-1.42, 4.83, 15.94], [-0.68, 0.78, 16.2], [-2.54, 1.98, 16.51], [-2.76, 3.92, 17.28], [-4.93, 4.09, 17.35], [1.47, 6.85, 17.79], [-0.53, 7.51, 17.89], [-2.87, 6.0, 17.94], [-1.23, 3.95, 18.89], [-3.57, 2.44, 18.94], [-5.58, 3.1, 19.04], [-5.35, 5.86, 19.49], [-1.34, 6.03, 19.55], [-0.55, 1.79, 20.32], [-2.42, 2.99, 20.63], [-2.69, 5.13, 20.9], [-4.97, 3.63, 20.97], [-4.6, 5.61, 21.41], [1.81, 7.62, 21.78], [-6.53, 5.98, 22.03], [-0.55, 8.18, 22.22], [-1.38, 3.24, 22.54], [-3.78, 5.34, 23.29], [-1.69, 5.09, 23.35], [-2.66, 1.82, 23.83], [-0.78, 0.92, 24.0], [-4.74, 2.44, 24.01], [-2.44, 3.75, 24.89], [-6.42, 5.24, 24.92], [-4.5, 4.36, 25.1], [-0.32, 7.29, 25.55], [1.75, 6.94, 25.56], [-5.74, 2.93, 26.44], [-1.34, 4.16, 26.61], [4.55, 6.35, 26.9], [-3.88, 4.73, 27.17], [2.54, 6.73, 27.45], [-2.22, 2.55, 27.62], [0.68, 7.26, 27.99], [-4.68, 3.22, 28.48], [-6.71, 4.37, 28.75], [-0.84, 6.37, 29.08], [3.24, 6.8, 29.4], [-1.67, 2.73, 29.6], [-3.37, 3.52, 30.09], [-0.81, 8.29, 29.98], [-1.89, 3.01, 54.71], [-1.52, 5.33, 53.46], [-1.51, 5.32, 50.66], [-1.89, 3.0, 49.42], [-1.52, 5.32, 46.3], [-1.89, 3.0, 45.05], [-1.9, 3.01, 42.26], [-1.52, 5.33, 41.01], [-1.89, 3.01, 37.89], [-1.51, 5.33, 36.65], [-1.48, 5.39, 33.84], [-1.82, 3.0, 32.73], [-8.69, 11.51, 54.71], [-0.11, 1.46, 53.46], [-0.11, 1.46, 50.66], [-8.68, 11.5, 49.42], [-0.12, 1.46, 46.3], [-8.69, 11.5, 45.05], [-8.69, 11.51, 42.26], [-0.12, 1.46, 41.01], [-8.68, 11.51, 37.89], [-0.1, 1.45, 36.65], [-0.03, 1.41, 33.87], [-8.65, 11.5, 32.56], [0.69, 6.1, 54.71], [-4.1, 2.24, 53.46], [-4.1, 2.23, 50.66], [0.7, 6.09, 49.42], [-4.1, 2.23, 46.3], [0.69, 6.09, 45.05], [0.69, 6.1, 42.26], [-4.11, 2.23, 41.01], [0.7, 6.1, 37.89], [-4.1, 2.23, 36.61], [-4.13, 2.24, 33.76], [0.7, 6.1, 32.52], [-11.27, 8.42, 54.71], [2.47, 4.56, 53.46], [2.48, 4.55, 50.66], [-11.26, 8.41, 49.42], [2.47, 4.55, 46.3], [-11.27, 8.41, 45.05], [-11.27, 8.42, 42.26], [2.46, 4.55, 41.01], [-11.26, 8.42, 37.89], [2.48, 4.56, 36.6], [2.48, 4.52, 33.75], [-11.24, 8.36, 32.61], [-4.7, 10.74, 54.71], [-9.49, 6.87, 53.46], [-9.49, 6.87, 50.66], [-4.69, 10.73, 49.42], [-9.5, 6.87, 46.3], [-4.7, 10.73, 45.05], [-4.7, 10.74, 42.26], [-9.5, 6.87, 41.01], [-4.69, 10.74, 37.89], [-9.49, 6.87, 36.68], [-9.53, 6.84, 33.94], [-9.87, 4.6, 32.62], [-7.28, 7.65, 54.71], [-6.91, 9.97, 53.46], [-6.9, 9.96, 50.66], [-7.28, 7.64, 49.42], [-6.91, 9.96, 46.3], [-7.29, 7.64, 45.05], [-7.29, 7.64, 42.26], [-6.91, 9.96, 41.01], [-7.28, 7.64, 37.89], [-6.91, 9.97, 36.64], [-6.88, 9.98, 33.85], [-7.31, 7.61, 32.76], [-5.88, 3.78, 54.71], [-5.51, 6.1, 53.46], [-5.5, 6.09, 50.66], [-5.87, 3.77, 49.42], [-5.51, 6.09, 46.3], [-5.88, 3.77, 45.05], [-5.88, 3.78, 42.26], [-5.51, 6.1, 41.01], [-5.87, 3.78, 37.89], [-5.5, 6.1, 36.66], [-5.47, 6.1, 33.89], [-5.89, 3.84, 32.59], [-3.3, 6.87, 54.71], [-2.92, 9.19, 53.46], [-2.92, 9.18, 50.66], [-3.29, 6.87, 49.42], [-2.93, 9.19, 46.3], [-3.3, 6.86, 45.05], [-3.3, 6.87, 42.26], [-2.93, 9.19, 41.01], [-3.29, 6.87, 37.89], [-2.92, 9.2, 36.64], [-2.93, 9.25, 33.85], [-3.28, 6.91, 32.63]], "relaxed_positions_A": [[-4.3, 7.82, 6.86], [-6.97, 6.44, 6.73], [-2.45, 7.24, 7.27], [-2.19, 9.36, 7.46], [-4.25, 9.74, 7.77], [-9.76, 5.56, 8.07], [-5.6, 6.72, 8.31], [-5.78, 8.86, 8.86], [-1.89, 7.4, 9.23], [-7.64, 9.4, 9.4], [-7.39, 11.39, 9.63], [-3.47, 9.8, 9.95], [-8.94, 5.78, 10.21], [-4.55, 7.0, 10.4], [-6.86, 9.2, 11.29], [-4.8, 8.83, 11.27], [-11.96, 5.58, 11.71], [-10.05, 4.69, 11.93], [-1.66, 6.21, 11.93], [-5.54, 7.51, 12.82], [-3.33, 9.03, 12.83], [-1.44, 8.13, 13.01], [-8.59, 4.86, 13.49], [-7.51, 10.79, 13.54], [-2.72, 6.71, 14.29], [-4.57, 7.95, 14.61], [-4.76, 10.16, 14.8], [-6.92, 8.52, 15.05], [-6.7, 10.53, 15.43], [-5.32, 6.32, 15.87], [-7.59, 4.83, 15.94], [-1.69, 6.97, 16.2], [-3.55, 8.16, 16.51], [-3.77, 10.1, 17.28], [-5.95, 10.27, 17.35], [-4.7, 6.85, 17.79], [-6.71, 7.51, 17.89], [-9.05, 6.0, 17.94], [-7.41, 3.95, 18.89], [-4.58, 8.62, 18.94], [-6.59, 9.29, 19.04], [-11.52, 5.86, 19.49], [-7.52, 6.03, 19.55], [-1.57, 7.97, 20.32], [-3.43, 9.17, 20.63], [-8.87, 5.13, 20.9], [-5.98, 9.81, 20.97], [-10.77, 5.61, 21.41], [-4.37, 7.62, 21.78], [-12.71, 5.98, 22.03], [-6.73, 8.18, 22.22], [-2.39, 9.42, 22.54], [-9.96, 5.34, 23.29], [-7.87, 5.09, 23.35], [-3.68, 8.0, 23.83], [-1.79, 7.1, 24.0], [-5.76, 8.62, 24.01], [-3.47, 9.94, 24.88], [-7.43, 11.43, 24.91], [-5.52, 10.55, 25.1], [-6.49, 7.29, 25.56], [-4.42, 6.92, 25.52], [-6.75, 9.13, 26.42], [-7.54, 4.16, 26.61], [-1.64, 6.31, 26.87], [-10.07, 4.75, 27.18], [-3.64, 6.7, 27.41], [-3.25, 8.71, 27.58], [-5.52, 7.2, 27.9], [-5.67, 9.38, 28.43], [-7.73, 10.59, 28.72], [-7.05, 6.38, 29.03], [-2.92, 6.75, 29.33], [-2.66, 8.85, 29.53], [-4.34, 9.59, 30.06], [-6.96, 8.34, 29.85], [-10.48, 7.82, 6.86], [-13.15, 6.44, 6.73], [-8.62, 7.24, 7.27], [-8.36, 9.36, 7.46], [2.94, 3.55, 7.77], [2.59, 5.56, 8.07], [-11.78, 6.72, 8.31], [1.41, 2.68, 8.86], [-8.06, 7.4, 9.23], [-0.46, 3.22, 9.4], [-0.2, 5.2, 9.63], [-9.65, 9.8, 9.95], [3.41, 5.78, 10.21], [-10.73, 7.0, 10.4], [0.32, 3.02, 11.29], [-10.97, 8.83, 11.27], [0.4, 5.58, 11.71], [2.31, 4.69, 11.93], [-7.84, 6.21, 11.93], [-11.72, 7.51, 12.82], [-9.51, 9.03, 12.83], [-7.62, 8.13, 13.01], [3.76, 4.86, 13.49], [-0.33, 4.61, 13.54], [-8.9, 6.71, 14.29], [-10.74, 7.95, 14.61], [2.43, 3.97, 14.8], [0.27, 2.34, 15.05], [0.49, 4.35, 15.43], [-11.49, 6.32, 15.87], [-8.61, 11.01, 15.94], [-7.87, 6.97, 16.2], [-9.73, 8.16, 16.51], [-9.95, 10.1, 17.28], [1.24, 4.09, 17.35], [-10.88, 6.85, 17.79], [0.48, 1.33, 17.89], [3.3, 6.0, 17.94], [-8.42, 10.14, 18.89], [-10.76, 8.62, 18.94], [0.6, 3.1, 19.04], [0.83, 5.86, 19.49], [4.83, 6.03, 19.55], [-7.74, 7.97, 20.32], [-9.6, 9.17, 20.63], [3.49, 5.13, 20.9], [1.21, 3.63, 20.97], [1.58, 5.61, 21.41], [-10.55, 7.62, 21.78], [-0.35, 5.98, 22.03], [0.46, 2.0, 22.22], [-8.57, 9.42, 22.54], [2.4, 5.34, 23.29], [-8.88, 11.27, 23.35], [-9.85, 8.0, 23.83], [-7.96, 7.1, 24.0], [1.43, 2.44, 24.01], [-9.64, 9.94, 24.89], [-0.23, 5.24, 24.9], [1.68, 4.37, 25.12], [0.68, 1.12, 25.55], [-10.62, 6.93, 25.56], [0.44, 2.94, 26.44], [-8.54, 10.37, 26.61], [-7.85, 6.33, 26.87], [2.28, 4.75, 27.2], [-9.84, 6.73, 27.45], [-9.41, 8.72, 27.58], [-11.69, 7.26, 28.01], [1.47, 3.22, 28.51], [-0.54, 4.36, 28.77], [0.13, 0.21, 29.11], [-9.11, 6.8, 29.38], [-8.83, 8.92, 29.52], [2.88, 3.55, 30.06], [0.19, 2.14, 29.98], [-3.29, 1.64, 6.86], [-0.79, 6.44, 6.73], [-1.44, 1.06, 7.27], [-1.18, 3.17, 7.46], [-3.24, 3.55, 7.77], [-3.58, 5.56, 8.07], [0.57, 6.72, 8.31], [-4.77, 2.68, 8.86], [-0.88, 1.22, 9.23], [-6.63, 3.22, 9.4], [-6.38, 5.2, 9.63], [-2.46, 3.62, 9.95], [-2.76, 5.78, 10.21], [1.63, 7.0, 10.4], [-5.85, 3.02, 11.29], [-3.78, 2.65, 11.27], [-5.78, 5.58, 11.71], [-3.87, 4.69, 11.93], [4.52, 6.21, 11.93], [0.64, 7.51, 12.82], [-2.32, 2.85, 12.83], [-0.43, 1.95, 13.01], [-2.41, 4.86, 13.49], [-6.5, 4.61, 13.54], [3.46, 6.71, 14.29], [-3.55, 1.77, 14.61], [-3.75, 3.97, 14.8], [-0.74, 8.52, 15.05], [-5.68, 4.35, 15.43], [0.86, 6.32, 15.87], [-1.42, 4.83, 15.94], [-0.68, 0.78, 16.2], [-2.54, 1.98, 16.51], [-2.76, 3.92, 17.28], [-4.93, 4.09, 17.35], [1.47, 6.85, 17.79], [-0.53, 7.51, 17.89], [-2.87, 6.0, 17.94], [-1.23, 3.95, 18.89], [-3.57, 2.44, 18.94], [-5.58, 3.1, 19.04], [-5.35, 5.86, 19.49], [-1.34, 6.03, 19.55], [-0.55, 1.79, 20.32], [-2.42, 2.99, 20.63], [-2.69, 5.13, 20.9], [-4.97, 3.63, 20.97], [-4.6, 5.61, 21.41], [1.81, 7.62, 21.78], [-6.53, 5.98, 22.03], [-0.55, 8.18, 22.22], [-1.38, 3.24, 22.54], [-3.78, 5.34, 23.29], [-1.69, 5.09, 23.35], [-2.66, 1.82, 23.83], [-0.78, 0.92, 24.0], [-4.74, 2.44, 24.01], [-2.44, 3.75, 24.88], [-6.42, 5.24, 24.91], [-4.51, 4.36, 25.09], [-0.31, 7.28, 25.56], [1.75, 6.93, 25.55], [-5.75, 2.93, 26.43], [-1.36, 4.15, 26.62], [4.53, 6.35, 26.89], [-3.89, 4.72, 27.16], [2.53, 6.73, 27.45], [-2.22, 2.54, 27.63], [0.65, 7.24, 27.95], [-4.7, 3.21, 28.46], [-6.72, 4.36, 28.73], [-0.84, 6.36, 29.09], [3.22, 6.79, 29.4], [-1.69, 2.71, 29.62], [-3.39, 3.51, 30.06], [-0.81, 8.29, 29.96], [-1.9, 3.02, 54.66], [-1.52, 5.34, 53.42], [-1.52, 5.33, 50.62], [-1.89, 3.01, 49.38], [-1.52, 5.33, 46.25], [-1.9, 3.01, 45.01], [-1.9, 3.02, 42.21], [-1.53, 5.34, 40.97], [-1.89, 3.02, 37.85], [-1.51, 5.34, 36.61], [-1.49, 5.41, 33.8], [-1.82, 3.0, 32.66], [-8.69, 11.52, 54.66], [-0.12, 1.48, 53.42], [-0.11, 1.47, 50.62], [-8.68, 11.51, 49.38], [-0.12, 1.47, 46.25], [-8.69, 11.51, 45.01], [-8.69, 11.52, 42.21], [-0.12, 1.47, 40.97], [-8.68, 11.52, 37.85], [-0.11, 1.46, 36.62], [-0.04, 1.41, 33.84], [-8.65, 11.51, 32.51], [0.69, 6.11, 54.66], [-4.11, 2.25, 53.42], [-4.1, 2.24, 50.62], [0.69, 6.1, 49.38], [-4.11, 2.24, 46.25], [0.69, 6.1, 45.01], [0.68, 6.11, 42.21], [-4.11, 2.25, 40.97], [0.69, 6.11, 37.85], [-4.1, 2.24, 36.56], [-4.14, 2.24, 33.71], [0.68, 6.1, 32.45], [-11.27, 8.43, 54.66], [2.47, 4.57, 53.42], [2.47, 4.56, 50.62], [-11.27, 8.42, 49.38], [2.46, 4.56, 46.25], [-11.28, 8.42, 45.01], [-11.28, 8.43, 42.21], [2.46, 4.57, 40.97], [-11.27, 8.43, 37.85], [2.48, 4.57, 36.56], [2.47, 4.53, 33.71], [-11.25, 8.36, 32.58], [-4.7, 10.75, 54.66], [-9.5, 6.89, 53.42], [-9.49, 6.88, 50.62], [-4.7, 10.74, 49.38], [-9.5, 6.88, 46.25], [-4.71, 10.74, 45.01], [-4.71, 10.75, 42.21], [-9.5, 6.88, 40.97], [-4.7, 10.75, 37.85], [-9.49, 6.88, 36.65], [-9.53, 6.86, 33.92], [-9.88, 4.61, 32.6], [-7.29, 7.66, 54.66], [-6.91, 9.98, 53.42], [-6.91, 9.97, 50.62], [-7.28, 7.65, 49.38], [-6.92, 9.97, 46.25], [-7.29, 7.65, 45.01], [-7.29, 7.66, 42.21], [-6.92, 9.98, 40.97], [-7.28, 7.66, 37.85], [-6.91, 9.98, 36.61], [-6.89, 9.99, 33.83], [-7.32, 7.62, 32.71], [-5.88, 3.79, 54.66], [-5.51, 6.11, 53.42], [-5.5, 6.1, 50.62], [-5.88, 3.79, 49.38], [-5.51, 6.11, 46.25], [-5.89, 3.78, 45.01], [-5.89, 3.79, 42.21], [-5.51, 6.11, 40.97], [-5.88, 3.79, 37.85], [-5.5, 6.11, 36.63], [-5.48, 6.11, 33.86], [-5.91, 3.86, 32.55], [-3.3, 6.89, 54.66], [-2.93, 9.2, 53.42], [-2.92, 9.2, 50.62], [-3.29, 6.88, 49.38], [-2.93, 9.2, 46.25], [-3.3, 6.88, 45.01], [-3.3, 6.88, 42.21], [-2.93, 9.2, 40.97], [-3.29, 6.88, 37.85], [-2.92, 9.21, 36.61], [-2.94, 9.25, 33.83], [-3.3, 6.92, 32.58]], "largest_force_eV_per_A": 0.071}, "run_times": ["structure search with the learned potential PET-MAD and D3 (324 atoms): 1,446 s on 16 vCPUs (AMD EPYC).", "r²SCAN+rVV10 potentials and edges of a bulk crystal in our DFT code, 2 runs (8 to 38 atoms): 8 to 14 s each on 16 vCPUs (AMD EPYC, Intel Xeon).", "HSE06 band edges of a bulk crystal in our DFT code (38 atoms): 17 s on 60 vCPUs (AMD EPYC).", "HSE06 band edges of a bulk crystal in our DFT code (8 atoms): 14 s on 16 vCPUs (Intel Xeon).", "r²SCAN+rVV10 relaxation of a slab in our DFT code, 7 runs (96 to 324 atoms): 117 to 3,321 s each on 16 vCPUs (Intel Xeon).", "r²SCAN+rVV10 single point of a slab in our DFT code, 3 runs (324 atoms): 888 to 1,240 s each on 60 vCPUs (Intel Xeon).", "r²SCAN+rVV10 single point of a slab in our DFT code, 4 runs (96 to 228 atoms): 191 to 430 s each on 16 vCPUs (AMD EPYC, Intel Xeon)."]}